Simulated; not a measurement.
{"material": "P6₃/mmc Sr(0001) on Pcca BiGaO₃(010)", "family": "metals on semiconductors and insulators", "design": {"substrate": "BiGaO3", "film": "Sr", "fit": 1}, "method": "Our DFT code. r²SCAN+rVV10 with PAW at 480 eV and a dipole correction, on two stoichiometric slabs that meet at one interface, in vacuum. A metal's slab is about 12 Å thick, and another's about 18 to 22 Å, or less in the densest crystals. The learned potential PET-MAD, with D3, thins the strained film, relaxes each slab's far face, and searches the placings of a few stored endings. It moves a magnetic metal, and some other magnets, only as a whole, and those thin as a usual metal does. For up to three pairs of endings, DFT then relaxes up to 6 Å on each side of the interface, with the rest of the film rigid, and the same atoms of each slab alone. The values are those of the pair with the highest work of separation less the cost of its two cuts, which is the potential's less what the bare slabs gain in DFT. Band edges are the unstrained bulk crystals' in HSE06, plus spin–orbit shifts from r²SCAN in VASP where an element is as heavy as Cu (in a magnet, only with Se, Br, Te or I). They are lined up by the atoms' potentials in each slab's middle, and followed to the interface along any field there. Where a metal's carriers enter r²SCAN's own bands, they are read just behind the relaxed atoms. The crystals were relaxed once beforehand in VASP's r²SCAN+rVV10, and PET-MAD ranked their faces.", "check_against_measurements": {"summary": "The barriers were compared with published measurements on 249 pairs, whatever face was measured and with a pair's two barriers related by its measured gap, and were 0.45 eV off for electrons and 0.53 for holes (root mean square), with the largest misses on wide gaps. Their differences between two substrates under one metal beat predicting none, though for electrons only narrowly without the gaps of over 5 eV, but those between two metals on one substrate didn't: they were 0.44 eV off against 0.38, though 70% of those measured at 0.2 eV or more had the right sign. The works were compared with those of 62 pairs, mostly from liquid drops on ceramics or glass and then raised by 28% (the median by which the solid metals' calculated surface energies exceed their liquids' measured surface tensions), and were 0.76 J/m² too high on average, most of all on nitrides, SiC and diamond, and their differences were worse than predicting none (1.04 against 0.54 J/m²). The dipole is unchecked. Where two metals' barriers were calculated to differ by 0.65 eV or more, the measured difference was typically a third of that, so a ranking of metals is the calculation's, and may not hold in real contacts. The 25 electron barriers that were calculated at 0.6 eV or less, with 1.5 eV or more for holes, were 0.5 eV too low on average. About a fifth of the library was added after this comparison: most of its magnets, ordered alloys and semimetals, every crystal of over 24 atoms, and those with Pr, Nd or a noble gas. Eleven electron barriers with those metals, seven of them Cr's, were then 0.77 eV off, or 0.43 without Cr on BN, which was 2.2 eV too low. Three more were stopped unfinished.", "properties": {"electron barrier": {"bar": "missed, with an error in a change of substrate of 0.63 eV, against a bar of 0.40 and 1.31 for predicting no change", "least_change_taken_as_resolved": "0.65 eV"}, "hole barrier": {"bar": "missed, with an error in a change of substrate of 0.80 eV, against a bar of 0.40 and 1.71 for predicting no change", "least_change_taken_as_resolved": "0.8 eV"}}, "failed": {"a barrier's change between two metals on one substrate": "an error of 0.44 eV, against a bar of 0.40 and 0.38 for predicting no change", "work of separation": "an error in a change of 1.04 J/m², against a bar of 0.45 and 0.54 for predicting no change"}}, "known_limit": "Against measurements of liquid metals on crystals with a gap, this method's works of separation did worse than predicting no change. They are those of ideal, clean faces, and can be many times the measured ones, above all on diamond, SiC and nitrides.", "no_result": "In the learned potential PET-MAD the two crystals' atoms mix at once, so the search found no abrupt interface.", "run_times": ["r²SCAN+rVV10 potentials and edges of a bulk crystal in our DFT code (20 atoms): 7 s on 16 vCPUs (AMD EPYC).", "HSE06 band edges of a bulk crystal in our DFT code (20 atoms): 26 s on 60 vCPUs (AMD EPYC)."]}